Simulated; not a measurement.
{"formula": "Lu4N2S3", "space_group": "C2/m", "property": "effective masses", "method": {"name": "r²SCAN without spin–orbit coupling or phonons, as the bare bands' conductivity masses, averaged over each edge's carriers at 300 K", "program": "The DFT code and BoltzTraP2 26.3.1", "known_error": "In our tests against HSE06 with spin–orbit coupling, r²SCAN's mean masses were 8% off for the electrons of 12 semiconductors and 13% off for the holes of nine, which were mostly too light."}, "notes": ["A carrier's mass is the harmonic mean over directions.", "The distance to the next band is the least at one k-point, among the states within 0.1 eV of the edge.", "Coordinates of k are in the reciprocal axes of the conventional cell.", "The remaining notes are on the crystal's structure and ground state.", "The gap in r²SCAN is typically 20 to 30% too narrow, by our tests."], "caution": "Some of these results are doubtful; see the notes after them.", "structure": {"cell": {"a": 12.566, "b": 3.72, "c": 9.575, "beta": 127.72}, "sites": [["Lu", "4i", 0.237, 0, 0.3508], ["Lu", "4i", 0.4365, 0, 0.1471], ["N", "4i", 0.3586, 0, 0.6368], ["S", "2a", 0, 0, 0], ["S", "4i", 0.1753, 0, 0.784]], "relaxed_in": "r²SCAN", "starting_structure": "a guess, made by putting other elements into another crystal's structure, and relaxing or resizing it with learned potentials"}, "values": {"electron_mass_mₑ": 0.97, "electron_masses_by_direction_mₑ": {"along b": 0.4, "at 4° from a": 2.2, "at 4° from the normal to the ab plane": 7.6}, "electron_density_of_states_mass_mₑ": 2.2, "effective_density_of_conduction_states_at_300_K_per_cm3": 8.3e+19, "conduction_bottom_at": "near k = (0.8, 0, 0.12)", "distance_to_the_next_conduction_band_eV": 1.1, "hole_mass_mₑ": 0.7, "hole_masses_by_direction_mₑ": {"at 8° from the normal to the ab plane": 0.31, "along b": 1.2, "at 8° from a": 4.6}, "hole_density_of_states_mass_mₑ": 1.1, "effective_density_of_valence_states_at_300_K_per_cm3": 2.9e+19, "valence_top_at": "zone-boundary point k = (1, 0, −0.5)", "distance_to_the_next_valence_band_eV": 0.59}, "ground_state": {"method": "r²SCAN", "program": "dft", "energy_above_hull_meV_per_atom": 15, "magnetic_order": "none"}, "notes_on_the_results": {"notes": ["HSE06 puts the conduction bottom at zone-boundary point k = (1, 0, 0), so the electrons' masses may differ from these.", "The remaining notes are on the crystal's structure and ground state.", "Learned potentials relaxed some other structures of this formula and put them higher, and DFT didn't calculate them, so one may still be lower."]}, "run_times": {"this_property": ["r²SCAN single point with band energies, 2 runs (9 atoms, 48 k-points): 9 s (bands at 1 k-point) and 20 s (bands at 88 k-points) on 4 vCPUs (Intel Xeon).", "r²SCAN single point with band energies, 4 runs (9 atoms, 48 k-points): from 8 s (bands at 257 k-points) to 20 s (bands at 282 k-points) on 16 vCPUs (Intel Xeon), summing to 56 s.", "BoltzTraP2, band interpolation and Boltzmann transport (9 atoms, 2 bands, 591 irreducible k-points): 7 s on 4 vCPUs (AMD EPYC).", "Together these used 17 vCPU-minutes."]}}